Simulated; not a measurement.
{"property": "local vibrational modes of a defect", "host": "bixbyite In₂O₃", "formula": "In2O3", "defect": "Mo on a site of In paired with an interstitial O", "symbol": "Mo_In–O_i", "charge": "+3", "space_group_of_the_host": "Ia-3", "series": ["Local modes of an interstitial O paired with another defect, in bixbyite In₂O₃", "Local modes of Mo_In–O_i in bixbyite In₂O₃, by charge", "Local modes of Mo_In–O_i(+3) across hosts"], "method": "Every value is calculated by DFT, and not measured, in the plane-wave PAW program VASP 6.6.1, and is in the meta-GGA r²SCAN unless it's under another method's name. The cell has 80 sites, on the lattice of r²SCAN in our DFT code, with one mean-value k-point, a cutoff of 500 eV and the PAW files In_d, Mo_sv_GW and O_GW_new. Its charge has a uniform background, and its forces no correction for that. Each run began with a rough one in PBEsol, from neutral atoms, whose mismatch in charge can set off a BRMIX warning there. The form and spin that it starts from were the lowest at this charge in HSE06, in a search of many sites, shapes and spins in our DFT code, on an earlier build, in which this charge is stable for some Fermi levels. That leaves out states whose carrier spreads into the host's bands. Such a search misses a lower form in about 4% of cases. r²SCAN relaxed that start, and moved the light atom (O#1) by ±0.02 Å along three axes. The other force constants began as the perfect supercell's in r²SCAN, with guessed springs for new bonds. Those that a local mode needs were then calculated, by further moves along it, until at least 95% of it lay along calculated moves. That analysis is by our own code. To compare methods, the screened hybrid HSE06 and the GGAs PBEsol and RPBE were each set to relax the defect in that cell, and to move it there along the highest of those modes, up to three (only the highest of a degenerate set), allowing for a small change in their shape. As a check, r²SCAN did the same in a larger cell, of 160 sites. All keep that one lattice. Each method's own would change its values. There is no dispersion term, spin–orbit coupling, temperature or zero-point expansion of the lattice.", "lab_check": "For modes of heavier atoms, r²SCAN passed a check against 45 measured lines in semiconductors, with none in an oxide. It found no mode for one. Its harmonic values of the rest were 2.0% off on average and 9% at worst, and its changes between defects in one host were 8% off, with the right sign in 269 of the 270 that were over 3%. HSE06 was about 2% off, and PBEsol and RPBE 3 to 4% too low. Over both H and heavier atoms, 45 isotope shifts were 4.6% off. Most of the measured lines were read in abstracts, reviews and tables, and no mode in a gap of the host's bands was among them.", "known_error": "In 95 defects in oxides, nitrides and other crystals with wide gaps, a cell of about twice this size changed local modes by 0.5% on average and 2.6% at most, but for one that relaxed otherwise. A 2×2×2 k-mesh changed those of about 120 defects by 0.2% on average and 3% at most. Harder PAW files at 950 eV changed 115 defects' modes by 0.5% on average and 7% at most. Moving every atom changed three defects' by at most 0.2%. A mode near a band's edge can count as local in one cell and not in another, and one can be missed if it's weakly localised, above all in a gap, or if it lies mostly on a displaced neighbour. Under 1,000 cm⁻¹ HSE06's values, which come from its forces, are now and then rough. ", "definitions": "A local mode here lies outside the perfect crystal's phonon bands (over 1% above their top, or in a gap and 2.5% clear of them), and has at least 30% of its kinetic energy on the light atoms and their neighbours. The defect's other atoms may have modes of their own, which are given apart, and only where they were calculated and lie over 2% above the bands. The point group is that of the atoms within about 3 Å of the defect, to 0.05 Å. Modes that it makes degenerate are given as one, at their mean, since the cell's shape and its k-points can split them, and can lower the point group too. Wavenumbers are harmonic unless they're called anharmonic, and are for each element's commonest isotope. Whether a mode shows in infrared absorption or Raman scattering isn't calculated. A light atom's force constants and own wavenumbers are with every other atom held, along its three principal axes, and aren't lines of a spectrum. Its quartiles are those of the wavenumbers among which its kinetic energy along that axis is shared once all atoms move. Inside the host's bands these are rough, since they rest mostly on the perfect crystal's force constants, and are no sharp lines. A small v is a vacancy.", "notes": ["The perfect host's force constants were calculated with the PAW file In_d_GW in place of In_d.", "The calculated moves show that the defect has a further mode above the host's bands. It has no value here, as it lies mostly on other atoms, or wasn't calculated in full."], "structure_in_r²SCAN": {"shape": "One O lies between the sites, with 1 O at 1.45 Å, 1 Mo at 2.01 Å and 1 In at 2.23 Å. One Mo lies on a 6-fold site of In, with 7 O at 1.83 to 2.11 Å. Those two atoms are 2.01 Å apart. Of the host's other atoms, these have drawn apart: O–In from 2.21 to 3.02 Å.", "point_group": "C1", "atoms_Å": {"O#1": "0.000 0.000 0.000", "O#2": "-0.011 -0.845 1.175", "Mo#3": "-1.368 -1.450 -0.241", "In#4": "1.758 1.364 0.115"}, "largest_force_left_eV/Å": 0.008}, "electrons_in_r²SCAN": {"net_spin_μB": 0, "least_gap_within_one_spin_at_the_k_point_eV": 2.07, "energies_of_other_net_spins_above_it_unrelaxed_eV": {"2 μB": 2.24}}, "top_of_the_host's_phonon_bands_in_r²SCAN": "628 cm⁻¹, from the force constants of a perfect cell of 160 sites. Those lack the long-range field of the longest longitudinal optical waves, which may lie higher, or in a gap. Without that field a gap among the optical bands can also close, and a mode in it then isn't listed.", "local_modes": [{"r²SCAN_wavenumber_cm⁻¹": 934, "degeneracy": 1, "lies": "49% above the host's phonon bands", "motion": "It mainly stretches O#2–O#1.", "shares_of_its_kinetic_energy": {"O#2": 0.5, "O#1": 0.48}, "moves_for_a_longest_of_1": {"O#1": "0.13 0.63 -0.73", "O#2": "0.11 -0.49 0.86"}, "changes_of_bonds_with_those_moves": {"O#1–O#2": 1.95, "O#1–Mo#3": 0.49, "O#1–In#4": -0.46}, "direction_of_O#1's_move": "9° from a ⟨110⟩ direction", "isotopes_in_r²SCAN": [{"change": "¹⁸O in place of ¹⁶O at O#1", "wavenumber_cm⁻¹": 909, "shift_cm⁻¹": -24.9}, {"change": "¹⁸O in place of ¹⁶O at O#2", "wavenumber_cm⁻¹": 908, "shift_cm⁻¹": -26.1}], "by_method_cm⁻¹": {"r²SCAN": 934, "HSE06": 1024, "PBEsol": 927, "RPBE": 903, "r²SCAN in the larger cell": 936}, "methods'_range_as_%_of_their_mean": 12.8}], "light_atoms_in_r²SCAN": [{"atom": "O#1", "neighbours_Å": {"O#2": 1.447, "Mo#3": 2.008, "In#4": 2.228}, "principal_axes": [{"axis": "-0.31 -0.74 0.60", "force_constant_eV/Å²": 29.7, "own_wavenumber_cm⁻¹": 710, "quartiles_cm⁻¹": [400, 620, 930]}, {"axis": "0.60 0.34 0.72", "force_constant_eV/Å²": 14.9, "own_wavenumber_cm⁻¹": 503, "quartiles_cm⁻¹": [240, 540, 600]}, {"axis": "0.74 -0.58 -0.34", "force_constant_eV/Å²": 5.47, "own_wavenumber_cm⁻¹": 305, "quartiles_cm⁻¹": [210, 250, 360]}]}], "bonds_by_method_Å": {"O#1–O#2": {"r²SCAN": 1.447, "HSE06": 1.416, "PBEsol": 1.44, "RPBE": 1.457, "r²SCAN in the larger cell": 1.447}}, "host_crystal": {"primitive_cell_Å": ["5.0785 5.0785 5.0785", "5.0785 -5.0785 -5.0785", "-5.0785 5.0785 -5.0785"], "supercell_matrices": {"80 sites": [[1, 0, 1], [0, 1, 1], [-1, -1, 0]]}}, "run_times": ["r²SCAN relaxation, force constants and local modes, in VASP, in the small cell (81 atoms): 2,702 s on 16 vCPUs (AMD EPYC).", "HSE06 relaxation and displacements, in VASP, in the small cell (81 atoms): 4,209 s on 32 vCPUs (AMD EPYC).", "PBEsol relaxation and displacements, in VASP, in the small cell (81 atoms): 550 s on 16 vCPUs (AMD EPYC).", "RPBE relaxation and displacements, in VASP, in the small cell (81 atoms): 709 s on 16 vCPUs (AMD EPYC).", "r²SCAN relaxation and displacements, in VASP, in the main cell (161 atoms): 2,377 s on 32 vCPUs (Intel Xeon).", "r²SCAN single point at another spin, in VASP, in the small cell (81 atoms): 224 s on 16 vCPUs (Intel Xeon)."]}